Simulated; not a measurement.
{"material": "Fddd RuAl₂(101) on P4/mmm Ca₃BN₃(110)", "family": "junctions of semiconductors and insulators", "design": {"substrate": "Ca3BN3", "film": "RuAl2", "fit": 1}, "method": "One abrupt interface between two stoichiometric slabs in vacuum, at 0 K, with the film strained to the substrate. Each crystal was relaxed beforehand in r²SCAN+rVV10 in VASP. The learned potential PET-MAD ranked its faces and endings, and with D3 chose the arrangement, and but for a ferromagnet set the film's thinning and inner displacements and each slab's far face, which DFT holds as they are. r²SCAN+rVV10 in our DFT code (PAW, 480 eV, dipole correction) relaxed up to 6 Å on each side of the interface, and the same atoms of each slab alone, for up to three pairs of endings. The values are those of the pair with the highest work of separation less what its two cuts cost in the potential. Band edges are those of the unstrained bulk crystals in HSE06, plus any spin–orbit shift from r²SCAN in VASP, lined up by the atoms' potentials in each slab's middle, and followed to the interface along any field there.", "check_against_measurements": {"summary": "The valence offsets were compared with published measurements on 103 pairs, whatever face was measured, and the conduction offsets on 40, many of them derived from measured gaps. They were 0.91 and 0.93 eV off (root mean square). Half of the valence offsets were within 0.38 eV, but 19 missed by over 1 eV, and the worst by 3.9 eV. Sorted afterwards, those with a face that is said to be made neutral by a partly filled plane, or with a warning of a field, did no better than predicting no change, and those with a gap of over 6 eV were about 1.2 eV off. The work and the dipole are unchecked. About a fifth of the library was added after this comparison: most of its magnets, ordered alloys and semimetals, every crystal of over 24 atoms, and those with Pr, Nd or a noble gas.", "properties": {"valence offset": {"bar": "missed, with a mean error in a change of 0.92 eV, against a bar of 0.35 and 1.76 for predicting no change", "least_change_taken_as_resolved": "0.95 eV"}, "conduction offset": {"bar": "missed, with a mean error in a change of 0.70 eV, against a bar of 0.35 and 1.42 for predicting no change", "least_change_taken_as_resolved": "0.95 eV"}}}, "warnings": ["Nothing tests whether the two crystals would react, or whether this interface could be grown. Other faces, endings or oxygen contents can give very different values."], "caution": "Some of these results are doubtful; see the notes after them.", "substrate": {"formula": "Ca3BN3", "space_group": "P4/mmm", "lattice_lengths_A": [3.545, 3.545, 8.099], "face": "(110)", "cells_in_the_ending": 1, "outer_planes_before_relaxing": "Ca₃BN₃, Ca₃BN₃ at 2.5 Å", "hse06_gap_eV": 1.29, "spin_orbit_coupling_included": false, "bare_ionisation_energy_eV": 2.98, "bare_electron_affinity_eV": 1.69}, "film": {"formula": "RuAl2", "space_group": "Fddd", "lattice_lengths_A": [4.699, 7.963, 8.772], "face": "(101)", "cells_in_the_ending": 1, "outer_planes_before_relaxing": "Ru₂Al₄, Ru₂Al₄ at 2.1 Å", "hse06_gap_eV": 0.59, "spin_orbit_coupling_included": true, "bare_ionisation_energy_eV": 4.64, "bare_electron_affinity_eV": 4.04}, "fit": "1 cell of RuAl₂(101) on 1 of Ca₃BN₃(110), with [10-1] along [1-10], in 40.6 Å² and 129 atoms; the film is strained by +1.7% and +0.7% in the plane and −0.3% along its normal", "values": {"valence_offset_eV": 1.27, "conduction_offset_eV": 0.57, "work_of_separation_J_per_m2": 1.51, "shortest_distance_across_A": 1.93, "interface_dipole_eV": 2.93, "alignment": "staggered (type II), with the lower conduction edge in Ca₃BN₃ and the higher valence edge in RuAl₂"}, "standard_errors": {"valence_offset_eV": 0.2, "conduction_offset_eV": 0.2}, "definitions": {"valence_offset_eV": "The film's valence edge less the substrate's.", "conduction_offset_eV": "The film's conduction edge less the substrate's.", "work_of_separation_J_per_m2": "The energy to part the interface into two relaxed slabs, with the film still strained.", "shortest_distance_across_A": "The shortest distance between an atom of the substrate and one of the film.", "interface_dipole_eV": "How far joining raises the film's levels against the substrate's, from where a common vacuum level puts them.", "standard_errors": "Rough allowances for tied endings, a field in a slab or charge in r²SCAN's bands. They aren't statistical, and leave out the method's own error."}, "search": ["the learned potential PET-MAD, with D3's dispersion, relaxed 32 placings, and has a work of separation of 1.79 J/m² for this one", "Ca₃BN₃ ends, before relaxing and in one cell of its face, in Ca₃BN₃, Ca₃BN₃ at 2.5 Å", "RuAl₂ ends, before relaxing and in one cell of its face, in Ru₂Al₄, Ru₂Al₄ at 2.1 Å"], "other_endings": [], "bonding": "shortest distance across 1.93 Å (Al–N, the film's atom first); contacts within 1.17 times their covalent radii and 0.7 Å of both atoms' shortest: Al–N 4.9 per nm² at 1.93–2.10 Å, Ru–Ca 4.9 per nm² at 2.77–2.90 Å, Al–Ca 2.5 per nm² at 3.11 Å", "structure": {"cell_A": [[5.013, 0.0, 0.0], [0.0, 8.099, 0.0], [0.0, 0.0, 57.6]], "symbols": "Ca Ca Ca B N N N Ca Ca Ca B N N N Ca Ca Ca B N N N Ca Ca Ca B N N N Ca Ca Ca B N N N Ca Ca Ca B N N N Ca Ca Ca B N N N Ca Ca Ca B N N N Ca Ca Ca B N N N Ru Ru Al Al Al Al Ru Ru Al Al Al Al Ru Ru Al Al Al Al Ru Ru Al Al Al Al Ru Ru Al Al Al Al Ru Ru Al Al Al Al Ru Ru Al Al Al Al Ru Ru Al Al Al Al Ru Ru Al Al Al Al Ru Ru Al Al Al Al Ru Ru Al Al Al Al", "substrate_atoms": 63, "positions_from_the_learned_potential_A": [[0.0, 8.1, 7.27], [2.51, 2.19, 7.13], [2.51, 5.9, 7.13], [5.01, 4.04, 7.14], [2.5, 8.09, 7.24], [5.01, 2.69, 7.19], [0.0, 5.39, 7.19], [2.51, 8.1, 9.69], [0.0, 2.27, 9.64], [0.0, 5.83, 9.64], [2.51, 4.05, 9.65], [0.0, 8.1, 9.65], [2.5, 2.71, 9.65], [2.51, 5.39, 9.66], [0.0, 0.0, 12.15], [2.51, 2.25, 12.15], [2.51, 5.85, 12.15], [0.0, 4.05, 12.15], [2.51, 0.0, 12.15], [0.0, 2.7, 12.15], [0.0, 5.4, 12.15], [2.51, 0.0, 14.66], [0.0, 2.25, 14.66], [0.0, 5.85, 14.66], [2.51, 4.05, 14.66], [0.0, 0.0, 14.66], [2.51, 2.7, 14.66], [2.51, 5.4, 14.66], [0.0, 0.0, 17.17], [2.51, 2.25, 17.17], [2.51, 5.85, 17.17], [0.0, 4.05, 17.17], [2.51, 0.0, 17.17], [0.0, 2.7, 17.17], [0.0, 5.4, 17.17], [2.51, 0.0, 19.67], [0.0, 2.25, 19.67], [0.0, 5.85, 19.67], [2.51, 4.05, 19.67], [0.0, 0.0, 19.67], [2.51, 2.7, 19.67], [2.51, 5.4, 19.67], [0.0, 0.0, 22.18], [2.51, 2.25, 22.18], [2.51, 5.85, 22.18], [0.0, 4.05, 22.18], [2.51, 0.0, 22.18], [0.0, 2.7, 22.18], [0.0, 5.4, 22.18], [2.51, 8.08, 24.65], [5.0, 2.26, 24.63], [0.01, 5.85, 24.68], [2.51, 4.12, 24.66], [0.01, 0.01, 24.73], [2.49, 2.77, 24.63], [2.52, 5.46, 24.72], [0.0, 0.04, 27.12], [2.48, 2.37, 27.02], [2.53, 5.87, 27.28], [5.0, 3.96, 27.24], [2.52, 0.14, 27.2], [4.97, 2.61, 27.3], [0.03, 5.3, 27.19], [3.65, 6.03, 50.15], [1.14, 8.02, 50.15], [3.63, 0.52, 50.47], [1.13, 5.44, 50.47], [3.74, 3.53, 50.35], [1.24, 2.43, 50.36], [2.57, 1.98, 48.23], [0.07, 3.98, 48.23], [2.53, 4.67, 48.31], [0.02, 1.29, 48.31], [2.6, 7.41, 48.25], [0.1, 6.65, 48.25], [1.45, 6.02, 46.18], [3.96, 8.04, 46.18], [1.44, 0.59, 46.22], [3.95, 5.37, 46.22], [1.49, 3.34, 46.22], [3.99, 2.62, 46.22], [0.33, 1.97, 44.15], [2.84, 4.0, 44.14], [0.33, 4.62, 44.14], [2.84, 1.34, 44.15], [0.33, 7.4, 44.14], [2.84, 6.67, 44.14], [4.23, 6.02, 42.08], [1.72, 8.05, 42.08], [4.23, 0.58, 42.08], [1.72, 5.39, 42.08], [4.23, 3.35, 42.08], [1.72, 2.62, 42.08], [3.11, 1.97, 40.02], [0.61, 4.0, 40.01], [3.11, 4.62, 40.02], [0.61, 1.34, 40.02], [3.11, 7.4, 40.02], [0.61, 6.67, 40.02], [1.99, 6.02, 37.95], [4.5, 8.05, 37.95], [1.99, 0.58, 37.95], [4.5, 5.39, 37.95], [1.99, 3.35, 37.95], [4.5, 2.62, 37.95], [0.88, 1.97, 35.89], [3.38, 4.0, 35.89], [0.88, 4.62, 35.89], [3.38, 1.34, 35.89], [0.88, 7.4, 35.89], [3.38, 6.67, 35.89], [4.76, 6.01, 33.89], [2.26, 8.05, 33.87], [4.8, 0.61, 33.76], [2.27, 5.36, 33.8], [4.73, 3.33, 33.82], [2.22, 2.6, 33.79], [3.69, 2.0, 31.78], [1.15, 3.97, 31.83], [3.75, 4.67, 31.73], [1.25, 1.33, 31.57], [3.5, 7.47, 31.79], [1.01, 6.63, 31.84], [2.54, 5.98, 30.01], [0.01, 7.94, 29.96], [2.5, 0.21, 29.1], [0.05, 5.52, 29.37], [2.48, 3.45, 29.84], [4.97, 2.25, 29.4]], "relaxed_positions_A": [[0.0, 8.1, 7.27], [2.51, 2.19, 7.13], [2.51, 5.9, 7.13], [5.01, 4.04, 7.14], [2.5, 8.09, 7.24], [5.01, 2.69, 7.19], [0.0, 5.39, 7.19], [2.51, 8.1, 9.69], [0.0, 2.27, 9.64], [0.0, 5.83, 9.64], [2.51, 4.05, 9.65], [0.0, 8.1, 9.65], [2.5, 2.71, 9.65], [2.51, 5.39, 9.66], [0.0, 0.0, 12.15], [2.51, 2.25, 12.15], [2.51, 5.85, 12.15], [0.0, 4.05, 12.15], [2.51, 0.0, 12.15], [0.0, 2.7, 12.15], [0.0, 5.4, 12.15], [2.51, 0.0, 14.66], [0.0, 2.25, 14.66], [0.0, 5.85, 14.66], [2.51, 4.05, 14.66], [0.0, 0.0, 14.66], [2.51, 2.7, 14.66], [2.51, 5.4, 14.66], [0.0, 0.0, 17.17], [2.51, 2.25, 17.17], [2.51, 5.85, 17.17], [0.0, 4.05, 17.17], [2.51, 0.0, 17.17], [0.0, 2.7, 17.17], [0.0, 5.4, 17.17], [2.51, 0.0, 19.67], [0.0, 2.25, 19.67], [0.0, 5.85, 19.67], [2.51, 4.05, 19.67], [0.0, 0.0, 19.67], [2.51, 2.7, 19.67], [2.51, 5.4, 19.67], [0.0, 0.0, 22.18], [2.51, 2.25, 22.18], [2.51, 5.85, 22.18], [0.0, 4.05, 22.18], [2.51, 0.0, 22.18], [0.0, 2.7, 22.18], [0.0, 5.4, 22.18], [2.52, 8.1, 24.68], [5.02, 2.26, 24.57], [0.01, 5.84, 24.76], [2.52, 4.11, 24.65], [0.01, -0.02, 24.74], [2.51, 2.76, 24.56], [2.52, 5.45, 24.75], [0.02, 0.21, 27.17], [2.53, 2.48, 27.03], [2.53, 5.99, 27.35], [5.03, 4.09, 27.11], [2.53, 0.25, 27.26], [5.02, 2.79, 26.85], [0.03, 5.43, 27.33], [3.53, 6.01, 50.31], [1.02, 8.0, 50.31], [3.5, 0.5, 50.62], [1.0, 5.42, 50.62], [3.62, 3.51, 50.5], [1.11, 2.41, 50.51], [2.45, 1.96, 48.39], [-0.06, 3.96, 48.38], [2.4, 4.65, 48.46], [-0.1, 1.27, 48.47], [2.48, 7.39, 48.41], [-0.03, 6.63, 48.41], [1.33, 6.0, 46.33], [3.83, 8.02, 46.33], [1.32, 0.57, 46.37], [3.83, 5.35, 46.37], [1.36, 3.32, 46.37], [3.87, 2.6, 46.37], [0.21, 1.95, 44.3], [2.72, 3.98, 44.3], [0.21, 4.6, 44.3], [2.72, 1.32, 44.3], [0.21, 7.38, 44.3], [2.72, 6.64, 44.3], [4.1, 6.0, 42.24], [1.6, 8.03, 42.23], [4.1, 0.55, 42.23], [1.6, 5.37, 42.24], [4.1, 3.33, 42.23], [1.6, 2.6, 42.23], [2.99, 1.95, 40.17], [0.48, 3.98, 40.17], [2.99, 4.6, 40.17], [0.48, 1.32, 40.17], [2.99, 7.38, 40.17], [0.48, 6.64, 40.17], [1.87, 6.0, 38.11], [4.38, 8.03, 38.1], [1.87, 0.55, 38.11], [4.38, 5.37, 38.11], [1.87, 3.33, 38.11], [4.38, 2.6, 38.11], [0.75, 1.95, 36.04], [3.26, 3.98, 36.04], [0.75, 4.6, 36.04], [3.26, 1.32, 36.04], [0.75, 7.38, 36.04], [3.26, 6.64, 36.04], [4.66, 5.99, 34.0], [2.15, 8.03, 34.0], [4.68, 0.58, 33.95], [2.17, 5.34, 33.96], [4.62, 3.32, 33.99], [2.11, 2.6, 33.98], [3.59, 2.0, 32.0], [1.07, 3.93, 31.97], [3.68, 4.67, 31.88], [1.18, 1.24, 31.84], [3.43, 7.5, 31.91], [0.92, 6.57, 31.94], [2.5, 5.99, 30.12], [-0.01, 7.99, 30.05], [2.49, 0.25, 29.2], [-0.0, 5.56, 29.43], [2.43, 3.47, 29.98], [4.91, 2.4, 29.94]], "largest_force_eV_per_A": 0.049}, "notes_on_the_results": {"warnings": ["Alone, the slab of RuAl₂ has states deep in its gap, as a face that isn't fully reconstructed does. Its bare levels, the dipole and the work may therefore be far from a real surface's.", "In r²SCAN's narrower gaps the two crystals' bands overlap, so charge that passes between them may make the offsets too small."]}, "run_times": ["structure search with the learned potential PET-MAD and D3 (129 atoms): 309 s on 16 vCPUs (AMD EPYC).", "r²SCAN+rVV10 potentials and edges of a bulk crystal in our DFT code, 2 runs (6 to 7 atoms): 4 to 6 s each on 16 vCPUs (AMD EPYC).", "HSE06 band edges of a bulk crystal in our DFT code, 2 runs (6 to 7 atoms): 12 to 16 s each on 16 vCPUs (Intel Xeon).", "r²SCAN+rVV10 relaxation of a slab in our DFT code, 3 runs (63 to 129 atoms): 39 to 447 s each on 16 vCPUs (AMD EPYC, Intel Xeon).", "r²SCAN+rVV10 single point of a slab in our DFT code, 3 runs (63 to 129 atoms): 39 to 166 s each on 16 vCPUs (AMD EPYC, Intel Xeon)."]}